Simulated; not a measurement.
{"material": "Cmcm NbB(001) on P-3m1 Pd₃P₂S₈(0001)", "family": "metals on semiconductors and insulators", "design": {"substrate": "Pd3P2S8", "film": "NbB", "fit": 1}, "method": "One abrupt interface between two stoichiometric slabs in vacuum, at 0 K, with the film strained to the substrate. Indices are on the axes of each space group's standard setting. Each crystal was relaxed beforehand in r²SCAN+rVV10 in VASP. The learned potential PET-MAD ranked its faces and endings, and with D3 chose the arrangement, and but for magnetic metals and some other magnets set the film's thinning and inner displacements and each slab's far face, which DFT holds as they are. r²SCAN+rVV10 in our DFT code (PAW, 480 eV, dipole correction) relaxed up to 6 Å on each side of the interface, and the same atoms of each slab alone, for up to three pairs of endings. The values are those of the pair with the highest work of separation less the cost of its two cuts, which is the potential's less what the bare slabs gain in DFT. Band edges are those of the unstrained bulk crystals in HSE06, plus any spin–orbit shift from r²SCAN in VASP, lined up by the atoms' potentials in each slab's middle, and followed to the interface along any field there.", "check_against_measurements": {"summary": "The barriers were compared with published measurements on 249 pairs, whatever face was measured and with a pair's two barriers related by its measured gap, and were 0.45 eV off for electrons and 0.53 for holes (root mean square), with the largest misses on wide gaps. Their differences between two substrates under one metal beat predicting none, though for electrons only narrowly without the gaps of over 5 eV, but those between two metals on one substrate didn't: they were 0.44 eV off against 0.38, though 70% of those measured at 0.2 eV or more had the right sign. The works were compared with those of 62 pairs, mostly from liquid drops on ceramics or glass and then raised by 28% (the median by which the solid metals' calculated surface energies exceed their liquids' measured surface tensions), and were 0.76 J/m² too high on average, most of all on nitrides, SiC and diamond, and their differences were worse than predicting none (1.04 against 0.54 J/m²). The dipole is unchecked. Where two metals' barriers were calculated to differ by 0.65 eV or more, the measured difference was typically a third of that, so a ranking of metals is the calculation's, and may not hold in real contacts. The 25 electron barriers that were calculated at 0.6 eV or less, with 1.5 eV or more for holes, were 0.5 eV too low on average. About a fifth of the library was added after this comparison: most of its magnets, ordered alloys and semimetals, every crystal of over 24 atoms, and those with Pr, Nd or a noble gas. Eleven electron barriers with those metals, seven of them Cr's, were then 0.77 eV off, or 0.43 without Cr on BN, which was 2.2 eV too low. Three more were stopped unfinished.", "properties": {"electron barrier": {"bar": "missed, with an error in a change of substrate of 0.63 eV, against a bar of 0.40 and 1.31 for predicting no change", "least_change_taken_as_resolved": "0.65 eV"}, "hole barrier": {"bar": "missed, with an error in a change of substrate of 0.80 eV, against a bar of 0.40 and 1.71 for predicting no change", "least_change_taken_as_resolved": "0.8 eV"}}, "failed": {"a barrier's change between two metals on one substrate": "an error of 0.44 eV, against a bar of 0.40 and 0.38 for predicting no change", "work of separation": "an error in a change of 1.04 J/m², against a bar of 0.45 and 0.54 for predicting no change"}}, "known_limit": "Against measurements of liquid metals on crystals with a gap, this method's works of separation did worse than predicting no change. They are those of ideal, clean faces, and can be many times the measured ones, above all on diamond, SiC and nitrides.", "warnings": ["Nothing tests how far the two crystals would react in time, or whether this interface could be grown. Other faces, endings or oxygen contents can give very different values."], "caution": "Some of these results are doubtful; see the notes after them.", "substrate": {"formula": "Pd3P2S8", "space_group": "P-3m1", "lattice_lengths_A": [6.863, 6.863, 7.261], "face": "(0001)", "cells_in_the_ending": 1, "outer_planes_before_relaxing": "S, P at 1.9 Å, S₃ at 3.0 Å", "on_the_relaxed_bare_face": "each element's outermost atom lies at a depth of 0.0 Å for S, 1.9 Å for P and 4.3 Å for Pd", "hse06_gap_eV": 2.52, "r2scan_rvv10_gap_without_spin_orbit_coupling_eV": 1.69, "spin_orbit_coupling_included": true, "bare_ionisation_energy_eV": 7.01, "bare_electron_affinity_eV": 4.49}, "film": {"formula": "NbB", "space_group": "Cmcm", "lattice_lengths_A": [3.292, 8.725, 3.164], "face": "(001)", "cells_in_the_ending": 1, "outer_planes_before_relaxing": "NbB, NbB at 1.6 Å", "on_the_relaxed_bare_face": "each element's outermost atom lies at a depth of 0.0 Å for Nb and 0.0 Å for B", "note": "The lattice lengths are the unstrained crystal's, and the bare levels the strained film's.", "bare_work_function_eV": 3.64}, "fit": "8 cells of NbB(001) on 3 of Pd₃P₂S₈(0001), with [100] along [11-20], in 122.4 Å² and 245 atoms; the film is strained by +4.2% and +2.2% in the plane and −1.5% along its normal", "values": {"electron_barrier_eV": 0.99, "hole_barrier_eV": 1.54, "work_of_separation_J_per_m2": 2.21, "shortest_distance_across_A": 1.79, "interface_dipole_eV": -1.84}, "standard_errors": {}, "definitions": {"electron_barrier_eV": "The substrate's conduction edge less the Fermi level.", "hole_barrier_eV": "The Fermi level less the substrate's valence edge.", "work_of_separation_J_per_m2": "The energy to part the interface into two relaxed slabs, with the film still strained.", "shortest_distance_across_A": "The shortest distance between an atom of the substrate and one of the film.", "interface_dipole_eV": "How far joining raises the film's levels against the substrate's, from where a common vacuum level puts them."}, "search": ["the learned potential PET-MAD, with D3's dispersion, relaxed 32 placings, and has a work of separation of 2.21 J/m² for this one", "Pd₃P₂S₈ ends, before relaxing and in one cell of its face, in S, P at 1.9 Å, S₃ at 3.0 Å", "NbB ends, before relaxing and in one cell of its face, in NbB, NbB at 1.6 Å"], "other_endings": [], "bonding": "shortest distance across 1.79 Å (B–P, the film's atom first); contacts within 1.17 times their covalent radii and 0.7 Å of both atoms' shortest: B–P 4.1 per nm² at 1.79–2.19 Å, B–S 3.3 per nm² at 1.86–1.92 Å, Nb–S 12.3 per nm² at 2.35–3.06 Å, Nb–P 3.3 per nm² at 2.43–2.63 Å", "structure": {"cell_A": [[6.863, 0.0, 0.0], [-3.432, 17.831, 0.0], [0.0, 0.0, 48.0]], "symbols": "S P S S S Pd Pd Pd S S S P S S P S S S Pd Pd Pd S S S P S S P S S S Pd Pd Pd S S S P S S P S S S Pd Pd Pd S S S P S S P S S S Pd Pd Pd S S S P S S P S S S Pd Pd Pd S S S P S S P S S S Pd Pd Pd S S S P S S P S S S Pd Pd Pd S S S P S S P S S S Pd Pd Pd S S S P S Nb B Nb B Nb B Nb B Nb B Nb B Nb B Nb B Nb B Nb B Nb B Nb B Nb B Nb B Nb B Nb B Nb B Nb B Nb B Nb B Nb B Nb B Nb B Nb B Nb B Nb B Nb B Nb B Nb B Nb B Nb B Nb B Nb B Nb B Nb B Nb B Nb B Nb B Nb B Nb B Nb B Nb B Nb B Nb B Nb B Nb B Nb B Nb B Nb B Nb B Nb B Nb B Nb B Nb B Nb B Nb B Nb B Nb B Nb B Nb B Nb B Nb B Nb B Nb B", "substrate_atoms": 117, "positions_from_the_learned_potential_A": [[3.43, 1.98, 7.22], [3.43, 1.99, 9.11], [3.43, 3.82, 10.18], [1.84, 1.07, 10.18], [5.02, 1.07, 10.18], [5.15, 2.98, 11.54], [1.71, 2.98, 11.53], [-0.0, 5.94, 11.54], [0.0, 2.13, 12.89], [1.58, 4.88, 12.89], [5.28, 4.88, 12.89], [-0.0, 3.96, 13.95], [3.43, 1.98, 14.47], [-0.0, 3.96, 15.86], [3.43, 1.98, 16.38], [3.43, 3.81, 17.43], [1.85, 1.07, 17.43], [5.02, 1.07, 17.43], [5.15, 2.97, 18.8], [1.72, 2.97, 18.8], [-0.0, 5.94, 18.8], [-0.0, 2.13, 20.16], [1.59, 4.88, 20.16], [5.28, 4.88, 20.16], [-0.0, 3.96, 21.21], [3.43, 1.98, 21.74], [-0.0, 3.96, 23.12], [3.43, 1.98, 23.64], [3.43, 3.74, 24.83], [1.84, 0.97, 24.75], [4.88, 0.91, 24.84], [5.22, 2.87, 26.18], [1.56, 2.9, 26.12], [0.0, 5.86, 25.95], [-0.04, 1.84, 27.7], [1.58, 4.87, 27.32], [5.27, 4.83, 27.31], [-0.03, 4.85, 28.88], [3.24, 1.8, 28.36], [-0.0, 7.92, 7.22], [0.0, 7.93, 9.11], [0.0, 9.76, 10.18], [5.27, 7.01, 10.18], [1.59, 7.01, 10.18], [1.72, 8.92, 11.54], [5.14, 8.92, 11.53], [3.43, 11.89, 11.54], [3.43, 8.07, 12.89], [-1.85, 10.82, 12.89], [1.84, 10.82, 12.89], [3.43, 9.91, 13.95], [-0.0, 7.92, 14.47], [3.43, 9.91, 15.86], [-0.0, 7.92, 16.38], [-0.0, 9.76, 17.43], [5.28, 7.01, 17.43], [1.59, 7.01, 17.43], [1.72, 8.92, 18.8], [5.15, 8.92, 18.8], [3.43, 11.89, 18.8], [3.43, 8.07, 20.16], [-1.85, 10.82, 20.16], [1.85, 10.82, 20.16], [3.43, 9.91, 21.21], [-0.0, 7.92, 21.74], [3.43, 9.91, 23.12], [-0.0, 7.92, 23.64], [0.06, 9.76, 24.72], [5.26, 7.02, 24.65], [1.62, 7.01, 24.66], [1.78, 8.89, 26.02], [-1.54, 8.82, 26.13], [3.56, 11.94, 25.94], [3.56, 7.97, 27.44], [-1.76, 10.84, 27.4], [1.97, 10.99, 27.29], [3.46, 9.94, 28.33], [0.74, 8.85, 28.88], [3.43, 13.87, 7.22], [3.43, 13.87, 9.11], [3.43, 15.7, 10.18], [1.84, 12.96, 10.18], [-1.85, 12.96, 10.18], [-1.71, 14.86, 11.54], [1.71, 14.86, 11.53], [3.43, 0.0, 11.54], [0.0, 14.02, 12.89], [1.58, 16.77, 12.89], [-1.59, 16.77, 12.89], [-0.0, 15.85, 13.95], [3.43, 13.87, 14.47], [-0.0, 15.85, 15.86], [3.43, 13.87, 16.38], [3.43, 15.7, 17.43], [1.85, 12.95, 17.43], [-1.85, 12.95, 17.43], [-1.72, 14.86, 18.8], [1.72, 14.86, 18.8], [-0.0, 17.83, 18.8], [-0.0, 14.02, 20.16], [1.59, 16.77, 20.16], [-1.59, 16.77, 20.16], [-0.0, 15.85, 21.21], [3.43, 13.87, 21.74], [-0.0, 15.85, 23.12], [3.43, 13.87, 23.64], [3.38, 15.69, 24.79], [1.87, 12.89, 24.62], [-1.77, 12.99, 24.53], [-1.76, 14.77, 26.12], [1.65, 14.71, 26.09], [-0.15, 17.74, 26.22], [-0.15, 13.45, 27.01], [1.56, 16.58, 27.77], [-1.76, 16.5, 27.79], [0.9, 14.56, 28.38], [3.9, 13.59, 28.85], [4.94, 0.25, 40.78], [1.51, 15.21, 40.73], [3.23, 16.12, 39.33], [6.66, 0.9, 39.24], [4.94, 0.15, 37.73], [1.51, 15.31, 37.7], [3.23, 16.11, 36.15], [6.66, 0.94, 36.15], [4.94, 0.16, 34.59], [1.51, 15.34, 34.58], [3.23, 16.12, 33.0], [6.65, 0.94, 33.03], [4.96, 0.15, 31.4], [1.52, 15.4, 31.43], [3.35, 16.08, 29.74], [6.63, 0.92, 30.05], [-0.21, 13.62, 40.78], [-0.21, 10.76, 40.73], [1.51, 11.67, 39.33], [1.51, 14.28, 39.24], [-0.21, 13.53, 37.73], [-0.21, 10.86, 37.7], [1.51, 11.65, 36.15], [1.51, 14.32, 36.15], [-0.2, 13.54, 34.6], [-0.2, 10.87, 34.61], [1.53, 11.66, 33.04], [1.52, 14.34, 33.03], [-0.19, 13.5, 31.47], [-0.15, 10.88, 31.51], [1.51, 11.69, 29.93], [1.49, 14.27, 30.09], [3.22, 4.7, 40.78], [3.23, 1.84, 40.73], [4.94, 2.75, 39.33], [4.94, 5.36, 39.24], [3.22, 4.61, 37.73], [3.22, 1.94, 37.7], [4.94, 2.74, 36.15], [4.94, 5.4, 36.15], [3.21, 4.6, 34.61], [3.22, 1.95, 34.58], [4.93, 2.72, 33.01], [4.9, 5.4, 33.08], [3.21, 4.59, 31.43], [3.22, 2.0, 31.43], [5.02, 2.67, 29.83], [4.87, 5.46, 30.11], [1.51, 0.25, 40.78], [-1.92, 15.21, 40.73], [-0.21, 16.12, 39.33], [3.23, 0.9, 39.24], [1.51, 0.15, 37.73], [-1.92, 15.31, 37.7], [-0.21, 16.11, 36.15], [3.23, 0.94, 36.15], [1.51, 0.16, 34.58], [-1.92, 15.34, 34.59], [-0.21, 16.13, 33.0], [3.22, 0.95, 33.0], [1.47, 0.16, 31.39], [-1.92, 15.37, 31.47], [-0.25, 16.14, 29.79], [3.22, 0.93, 30.0], [3.22, 13.62, 40.78], [3.23, 10.76, 40.73], [-1.92, 11.67, 39.33], [-1.92, 14.28, 39.24], [3.22, 13.53, 37.73], [3.22, 10.86, 37.7], [-1.92, 11.65, 36.15], [-1.92, 14.32, 36.15], [3.23, 13.54, 34.59], [3.23, 10.87, 34.6], [-1.9, 11.65, 33.04], [-1.92, 14.34, 33.04], [3.26, 13.54, 31.42], [3.26, 10.96, 31.49], [-1.8, 11.65, 29.94], [-1.78, 14.31, 30.07], [1.51, 9.16, 40.78], [1.51, 6.3, 40.73], [3.23, 7.21, 39.33], [3.23, 9.82, 39.24], [1.51, 9.07, 37.73], [1.51, 6.4, 37.7], [3.23, 7.2, 36.15], [3.23, 9.86, 36.15], [1.51, 9.07, 34.61], [1.5, 6.4, 34.62], [3.2, 7.2, 33.05], [3.23, 9.88, 33.05], [1.52, 9.06, 31.43], [1.48, 6.45, 31.56], [3.23, 7.12, 29.92], [3.3, 9.91, 30.13], [-0.21, 4.7, 40.78], [-0.21, 1.84, 40.73], [1.51, 2.75, 39.33], [1.51, 5.36, 39.24], [-0.21, 4.61, 37.73], [-0.21, 1.94, 37.7], [1.51, 2.74, 36.15], [1.51, 5.4, 36.15], [-0.21, 4.61, 34.61], [-0.21, 1.95, 34.6], [1.5, 2.72, 33.0], [1.5, 5.4, 33.07], [-0.25, 4.58, 31.51], [-0.22, 1.97, 31.48], [1.32, 2.69, 29.73], [1.52, 5.5, 30.15], [4.94, 9.16, 40.78], [4.94, 6.3, 40.73], [-0.21, 7.21, 39.33], [-0.21, 9.82, 39.24], [4.94, 9.07, 37.73], [4.94, 6.4, 37.7], [-0.21, 7.2, 36.15], [-0.21, 9.86, 36.15], [4.95, 9.08, 34.61], [4.93, 6.4, 34.62], [-0.22, 7.19, 33.06], [-0.19, 9.86, 33.06], [4.94, 9.04, 31.49], [4.89, 6.43, 31.57], [-0.29, 7.04, 30.02], [-0.25, 9.91, 30.05]], "relaxed_positions_A": [[3.43, 1.98, 7.22], [3.43, 1.99, 9.11], [3.43, 3.82, 10.18], [1.84, 1.07, 10.18], [5.02, 1.07, 10.18], [5.15, 2.98, 11.54], [1.71, 2.98, 11.53], [-0.0, 5.94, 11.54], [0.0, 2.13, 12.89], [1.58, 4.88, 12.89], [5.28, 4.88, 12.89], [0.0, 3.96, 13.95], [3.43, 1.98, 14.47], [0.0, 3.96, 15.86], [3.43, 1.98, 16.38], [3.43, 3.81, 17.43], [1.85, 1.07, 17.43], [5.02, 1.07, 17.43], [5.15, 2.97, 18.8], [1.72, 2.97, 18.8], [0.0, 5.94, 18.8], [0.0, 2.13, 20.16], [1.59, 4.88, 20.16], [5.28, 4.88, 20.16], [0.0, 3.96, 21.21], [3.43, 1.98, 21.74], [0.0, 3.96, 23.12], [3.43, 1.98, 23.64], [3.41, 3.71, 24.84], [1.85, 0.94, 24.69], [4.93, 0.89, 24.77], [5.34, 2.86, 26.0], [1.39, 2.92, 25.91], [-0.03, 5.82, 25.98], [-0.25, 1.69, 28.26], [1.48, 4.68, 27.37], [5.2, 4.77, 27.23], [-0.27, 4.97, 28.95], [3.19, 1.85, 28.34], [-0.0, 7.92, 7.22], [0.0, 7.93, 9.11], [0.0, 9.76, 10.18], [5.27, 7.01, 10.18], [1.59, 7.01, 10.18], [1.72, 8.92, 11.54], [5.14, 8.92, 11.53], [3.43, 11.89, 11.54], [3.43, 8.07, 12.89], [-1.85, 10.82, 12.89], [1.84, 10.82, 12.89], [3.43, 9.91, 13.95], [0.0, 7.92, 14.47], [3.43, 9.91, 15.86], [0.0, 7.92, 16.38], [0.0, 9.76, 17.43], [5.28, 7.01, 17.43], [1.59, 7.01, 17.43], [1.72, 8.92, 18.8], [5.15, 8.92, 18.8], [3.43, 11.89, 18.8], [3.43, 8.07, 20.16], [-1.85, 10.82, 20.16], [1.85, 10.82, 20.16], [3.43, 9.91, 21.21], [0.0, 7.92, 21.74], [3.43, 9.91, 23.12], [0.0, 7.92, 23.64], [0.03, 9.76, 24.66], [5.28, 7.0, 24.69], [1.58, 6.98, 24.69], [1.73, 8.9, 26.01], [-1.55, 8.84, 26.12], [3.53, 11.96, 25.96], [3.52, 8.02, 27.42], [-1.78, 10.87, 27.39], [1.93, 10.99, 27.28], [3.44, 9.96, 28.34], [0.76, 8.85, 28.88], [3.43, 13.87, 7.22], [3.43, 13.87, 9.11], [3.43, 15.7, 10.18], [1.84, 12.96, 10.18], [-1.85, 12.96, 10.18], [-1.71, 14.86, 11.54], [1.71, 14.86, 11.53], [3.43, 0.0, 11.54], [0.0, 14.02, 12.89], [1.58, 16.77, 12.89], [-1.59, 16.77, 12.89], [0.0, 15.85, 13.95], [3.43, 13.87, 14.47], [0.0, 15.85, 15.86], [3.43, 13.87, 16.38], [3.43, 15.7, 17.43], [1.85, 12.95, 17.43], [-1.85, 12.95, 17.43], [-1.72, 14.86, 18.8], [1.72, 14.86, 18.8], [0.0, 17.83, 18.8], [0.0, 14.02, 20.16], [1.59, 16.77, 20.16], [-1.59, 16.77, 20.16], [0.0, 15.85, 21.21], [3.43, 13.87, 21.74], [0.0, 15.85, 23.12], [3.43, 13.87, 23.64], [3.39, 15.71, 24.75], [1.86, 12.93, 24.63], [-1.78, 13.0, 24.55], [-1.77, 14.78, 26.09], [1.67, 14.77, 26.09], [-0.09, 17.82, 26.27], [-0.04, 13.55, 26.87], [1.45, 16.49, 27.76], [-1.77, 16.52, 27.74], [-0.03, 13.59, 28.99], [3.63, 13.61, 28.91], [4.91, 0.32, 40.79], [1.48, 15.28, 40.73], [3.19, 16.19, 39.33], [6.62, 0.97, 39.25], [4.91, 0.22, 37.73], [1.48, 15.38, 37.71], [3.19, 16.18, 36.16], [6.62, 1.01, 36.16], [4.91, 0.24, 34.58], [1.48, 15.4, 34.6], [3.19, 16.17, 33.0], [6.62, 1.0, 33.01], [4.9, 0.2, 31.42], [1.47, 15.44, 31.48], [3.2, 16.14, 29.7], [6.61, 0.91, 29.97], [-0.24, 13.69, 40.79], [-0.24, 10.83, 40.73], [1.48, 11.74, 39.33], [1.48, 14.35, 39.25], [-0.24, 13.6, 37.73], [-0.24, 10.93, 37.71], [1.48, 11.72, 36.16], [1.48, 14.39, 36.16], [-0.24, 13.61, 34.62], [-0.23, 10.94, 34.62], [1.51, 11.72, 33.07], [1.5, 14.41, 33.08], [-0.26, 13.57, 31.63], [-0.17, 10.97, 31.54], [1.49, 11.8, 29.96], [1.35, 14.34, 30.13], [3.19, 4.77, 40.79], [3.19, 1.91, 40.73], [4.91, 2.82, 39.33], [4.91, 5.43, 39.25], [3.19, 4.68, 37.73], [3.19, 2.01, 37.71], [4.91, 2.81, 36.16], [4.91, 5.47, 36.16], [3.18, 4.67, 34.61], [3.19, 2.02, 34.58], [4.89, 2.78, 33.01], [4.88, 5.46, 33.1], [3.16, 4.69, 31.47], [3.17, 2.06, 31.44], [4.93, 2.78, 29.86], [4.87, 5.49, 30.13], [1.48, 0.32, 40.79], [-1.95, 15.28, 40.73], [-0.24, 16.19, 39.33], [3.19, 0.97, 39.25], [1.48, 0.22, 37.73], [-1.96, 15.38, 37.71], [-0.24, 16.18, 36.16], [3.19, 1.01, 36.16], [1.47, 0.24, 34.58], [-1.96, 15.4, 34.6], [-0.25, 16.17, 33.01], [3.18, 1.0, 33.0], [1.47, 0.19, 31.41], [-1.95, 15.41, 31.44], [-0.22, 16.05, 29.72], [3.18, 0.97, 29.97], [3.19, 13.69, 40.79], [3.19, 10.83, 40.73], [-1.95, 11.74, 39.33], [-1.95, 14.35, 39.25], [3.19, 13.6, 37.73], [3.19, 10.93, 37.71], [-1.95, 11.72, 36.16], [-1.96, 14.39, 36.16], [3.2, 13.6, 34.6], [3.2, 10.93, 34.62], [-1.94, 11.71, 33.06], [-1.97, 14.41, 33.07], [3.18, 13.62, 31.46], [3.24, 11.02, 31.51], [-1.73, 11.76, 29.92], [-1.83, 14.32, 30.01], [1.48, 9.23, 40.79], [1.48, 6.37, 40.73], [3.19, 7.28, 39.33], [3.19, 9.89, 39.25], [1.48, 9.14, 37.73], [1.48, 6.47, 37.71], [3.19, 7.27, 36.16], [3.19, 9.93, 36.16], [1.49, 9.15, 34.61], [1.47, 6.47, 34.63], [3.18, 7.25, 33.06], [3.21, 9.94, 33.06], [1.51, 9.15, 31.47], [1.44, 6.5, 31.57], [3.14, 7.2, 29.97], [3.28, 10.0, 30.13], [-0.24, 4.77, 40.79], [-0.24, 1.91, 40.73], [1.48, 2.82, 39.33], [1.48, 5.43, 39.25], [-0.24, 4.68, 37.73], [-0.24, 2.01, 37.71], [1.48, 2.81, 36.16], [1.48, 5.47, 36.16], [-0.25, 4.68, 34.61], [-0.24, 2.01, 34.58], [1.47, 2.78, 33.01], [1.47, 5.47, 33.1], [-0.26, 4.65, 31.56], [-0.24, 2.0, 31.44], [1.42, 2.82, 29.8], [1.44, 5.51, 30.15], [4.91, 9.23, 40.79], [4.91, 6.37, 40.73], [-0.24, 7.28, 39.33], [-0.24, 9.89, 39.25], [4.91, 9.14, 37.73], [4.91, 6.47, 37.71], [-0.24, 7.27, 36.16], [-0.24, 9.93, 36.16], [4.91, 9.14, 34.61], [4.9, 6.47, 34.63], [-0.26, 7.24, 33.07], [-0.21, 9.93, 33.08], [4.94, 9.15, 31.49], [4.86, 6.48, 31.57], [-0.32, 7.13, 30.07], [-0.21, 9.98, 30.05]], "largest_force_eV_per_A": 0.115}, "notes_on_the_results": {"warnings": ["The joined cell has rearranged, moving an atom of S in Pd₃P₂S₈ by 4.7 Å, and another search could end elsewhere.", "The crystals have begun to react or mix, and the values include that. These atoms have lost at least half of their shortest bonds to their own crystal, and are bonded to the other: 1 S of Pd₃P₂S₈ (from Pd to B), 2 P of Pd₃P₂S₈ (from S to B) and 3 S of Pd₃P₂S₈ (from P to B)."]}, "run_times": ["structure search with the learned potential PET-MAD and D3 (245 atoms): 603 s on 16 vCPUs (Intel Xeon).", "r²SCAN+rVV10 potentials and edges of a bulk crystal in our DFT code (13 atoms): 12 s on 16 vCPUs (Intel Xeon).", "HSE06 band edges of a bulk crystal in our DFT code (13 atoms): 12 s on 16 vCPUs (AMD EPYC).", "r²SCAN+rVV10 relaxation of a slab in our DFT code, 3 runs (117 to 245 atoms): 127 to 3,475 s each on 16 vCPUs (AMD EPYC).", "r²SCAN+rVV10 single point of a slab in our DFT code (245 atoms): 478 s on 60 vCPUs (Intel Xeon).", "r²SCAN+rVV10 single point of a slab in our DFT code, 2 runs (117 to 128 atoms): 70 to 150 s each on 16 vCPUs (AMD EPYC, Intel Xeon)."]}